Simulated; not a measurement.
{"material": "I23 Bi₁₂SiO₂₀(110) on P-3m1 Ag₂BaS₂(10-11)", "family": "junctions of semiconductors and insulators", "design": {"substrate": "Ag2BaS2", "film": "Bi12SiO20", "fit": 1}, "method": "One abrupt interface between two stoichiometric slabs in vacuum, at 0 K, with the film strained to the substrate. Indices are on the axes of each space group's standard setting. Each crystal was relaxed beforehand in r²SCAN+rVV10 in VASP. The learned potential PET-MAD ranked its faces and endings, and with D3 chose the arrangement, and but for magnetic metals and some other magnets set the film's thinning and inner displacements and each slab's far face, which DFT holds as they are. r²SCAN+rVV10 in our DFT code (PAW, 480 eV, dipole correction) relaxed up to 6 Å on each side of the interface, and the same atoms of each slab alone, for up to three pairs of endings. The values are those of the pair with the highest work of separation less the cost of its two cuts, which is the potential's less what the bare slabs gain in DFT. Band edges are those of the unstrained bulk crystals in HSE06, plus any spin–orbit shift, lined up by the atoms' potentials in each slab's middle, and followed to the interface along any field there. The spin–orbit shifts of Bi₁₂SiO₂₀ are HSE06's own, on that build. They're how far the whole zone's edges move, against the mean potential, when the coupling is turned on. The spin–orbit shifts of Ag₂BaS₂ are from r²SCAN in VASP.", "check_against_measurements": {"summary": "The valence offsets were compared with published measurements on 103 pairs, whatever face was measured, and the conduction offsets on 40, many of them derived from measured gaps. They were 0.91 and 0.93 eV off (root mean square). Half of the valence offsets were within 0.38 eV, but 19 missed by over 1 eV, and the worst by 3.9 eV. Sorted afterwards, those with a face that is said to be made neutral by a partly filled plane, or with a warning of a field, did no better than predicting no change, and those with a gap of over 6 eV were about 1.2 eV off. The work and the dipole are unchecked. About a fifth of the library was added after this comparison: most of its magnets, ordered alloys and semimetals, every crystal of over 24 atoms, and those with Pr, Nd or a noble gas.", "properties": {"valence offset": {"bar": "missed, with a mean error in a change of 0.92 eV, against a bar of 0.35 and 1.76 for predicting no change", "least_change_taken_as_resolved": "0.95 eV"}, "conduction offset": {"bar": "missed, with a mean error in a change of 0.70 eV, against a bar of 0.35 and 1.42 for predicting no change", "least_change_taken_as_resolved": "0.95 eV"}}}, "warnings": ["Only those faces of Bi₁₂SiO₂₀ that have small cells were tried, so it may have one of lower energy.", "Nothing tests how far the two crystals would react in time, or whether this interface could be grown. Other faces, endings or oxygen contents can give very different values."], "caution": "Some of these results are doubtful; see the notes after them.", "substrate": {"formula": "Ag2BaS2", "space_group": "P-3m1", "lattice_lengths_A": [4.353, 4.353, 7.203], "face": "(10-11)", "cells_in_the_ending": 1, "outer_planes_before_relaxing": "Ag, BaS at 0.8 Å, S at 1.2 Å, Ag at 1.9 Å", "on_the_relaxed_bare_face": "each element's outermost atom lies at a depth of 0.0 Å for S, 0.2 Å for Ag and 0.3 Å for Ba", "hse06_gap_eV": 1.99, "r2scan_rvv10_gap_without_spin_orbit_coupling_eV": 1.36, "spin_orbit_coupling_included": true, "bare_ionisation_energy_eV": 4.83, "bare_electron_affinity_eV": 2.84}, "film": {"formula": "Bi12SiO20", "space_group": "I23", "lattice_lengths_A": [10.07, 10.07, 10.07], "face": "(110)", "cells_in_the_ending": 1, "outer_planes_before_relaxing": "Bi, O₄ at 0.9 Å, Bi₂ at 1.3 Å, O₂ at 1.9 Å (the cut goes through a plane of Bi₂, and leaves it partly filled, with Bi)", "on_the_relaxed_bare_face": "each element's outermost atom lies at a depth of 0.0 Å for Bi, 0.1 Å for O and 3.4 Å for Si", "note": "The lattice lengths are the unstrained crystal's, and the bare levels the strained film's.", "hse06_gap_eV": 3.2, "r2scan_rvv10_gap_without_spin_orbit_coupling_eV": 2.82, "spin_orbit_coupling_included": true, "bare_ionisation_energy_eV": 6.15, "bare_electron_affinity_eV": 2.95}, "fit": "1 cell of Bi₁₂SiO₂₀(110) on 2 of Ag₂BaS₂(10-11), with [1-11] along [2-1-1-3], in 70.8 Å² and 169 atoms; the film is strained by +3.9% and −5.0% in the plane and +1.6% along its normal", "values": {"valence_offset_eV": -1.13, "conduction_offset_eV": 0.09, "work_of_separation_J_per_m2": 0.77, "shortest_distance_across_A": 2.34, "interface_dipole_eV": 0.19, "alignment": "between types I and II, as the two conduction edges are nearly level"}, "standard_errors": {}, "definitions": {"valence_offset_eV": "The film's valence edge less the substrate's.", "conduction_offset_eV": "The film's conduction edge less the substrate's.", "work_of_separation_J_per_m2": "The energy to part the interface into two relaxed slabs, with the film still strained.", "shortest_distance_across_A": "The shortest distance between an atom of the substrate and one of the film.", "interface_dipole_eV": "How far joining raises the film's levels against the substrate's, from where a common vacuum level puts them."}, "search": ["the learned potential PET-MAD, with D3's dispersion, relaxed 32 placings, and has a work of separation of 0.80 J/m² for this one", "Ag₂BaS₂ ends, before relaxing and in one cell of its face, in Ag, BaS at 0.8 Å, S at 1.2 Å, Ag at 1.9 Å", "Bi₁₂SiO₂₀ ends, before relaxing and in one cell of its face, in Bi, O₄ at 0.9 Å, Bi₂ at 1.3 Å, O₂ at 1.9 Å (the cut goes through a plane of Bi₂, and leaves it partly filled, with Bi)", "Bi₁₂SiO₂₀ is chiral, and the search may have laid it in either hand"], "other_endings": [], "bonding": "shortest distance across 2.34 Å (O–Ag, the film's atom first); contacts within 1.17 times their covalent radii and 0.7 Å of both atoms' shortest: O–Ag 1.4 per nm² at 2.34 Å, O–Ba 4.2 per nm² at 2.57–3.16 Å, Bi–Ag 1.4 per nm² at 3.39 Å", "structure": {"cell_A": [[2.176, 8.13, 0.0], [-8.705, 0.0, 0.0], [0.0, 0.0, 57.6]], "symbols": "Ag S Ba S Ag Ag S Ba S Ag Ag S Ba S Ag Ag S Ba S Ag Ag S Ba S Ag Ag S Ba S Ag Ag S Ba S Ag Ag S Ba S Ag Ag S Ba S Ag Ag S Ba S Ag Ag S Ba S Ag Ag S Ba S Ag Ag S Ba S Ag Ag S Ba S Ag Bi O O O O Bi Bi O O O Bi Bi Bi O Si O O O O O Bi Bi Bi O O O Bi Bi O O O O Bi Bi O O O O Bi Bi O O O Bi Bi Bi O Si O O O O O Bi Bi Bi O O O Bi Bi O O O O Bi Bi O O O O Bi Bi O O O Bi Bi Bi O Si O O O O O Bi Bi Bi O O O Bi Bi O O O O Bi", "substrate_atoms": 70, "positions_from_the_learned_potential_A": [[-4.35, 2.37, 7.06], [-2.18, 3.65, 6.88], [-4.35, 5.8, 7.14], [-2.18, 7.98, 7.5], [-2.18, 1.09, 8.39], [-2.18, 3.97, 9.48], [-4.35, 5.31, 10.26], [-2.18, 7.5, 10.59], [-2.18, 1.63, 10.89], [-4.35, 2.96, 11.56], [-4.35, 5.7, 12.96], [-2.18, 7.05, 13.67], [-2.18, 1.14, 13.93], [-4.35, 3.35, 14.19], [-2.18, 4.71, 14.9], [-2.18, 7.45, 16.3], [-2.18, 0.67, 17.01], [-4.35, 2.89, 17.27], [-2.18, 5.1, 17.53], [-4.35, 6.45, 18.24], [-2.18, 1.07, 19.64], [-4.35, 2.42, 20.35], [-2.18, 4.63, 20.61], [-4.35, 6.85, 20.87], [-4.35, 0.07, 21.58], [-4.35, 2.81, 22.98], [-2.19, 4.17, 23.61], [-4.35, 6.4, 23.99], [-4.36, 0.44, 24.26], [-2.24, 1.72, 24.92], [-2.4, 4.56, 26.24], [-4.31, 6.01, 27.07], [-2.02, 8.13, 27.55], [-2.11, 2.21, 27.48], [-4.37, 3.49, 28.11], [-0.0, 2.37, 7.06], [-6.53, 3.65, 6.88], [-0.0, 5.8, 7.14], [-6.53, 7.98, 7.5], [-6.53, 1.09, 8.39], [-6.53, 3.97, 9.48], [-0.0, 5.31, 10.26], [-6.53, 7.5, 10.59], [-6.53, 1.63, 10.89], [0.0, 2.96, 11.56], [-0.0, 5.7, 12.96], [-6.53, 7.05, 13.67], [-6.53, 1.14, 13.93], [-0.0, 3.35, 14.19], [-6.53, 4.71, 14.9], [-6.53, 7.45, 16.3], [-6.53, 0.67, 17.01], [0.0, 2.89, 17.27], [-6.53, 5.1, 17.53], [0.0, 6.45, 18.24], [-6.53, 1.07, 19.64], [0.0, 2.42, 20.35], [-6.53, 4.63, 20.61], [-0.0, 6.85, 20.87], [0.0, 0.07, 21.58], [-0.0, 2.81, 22.98], [-6.5, 4.13, 23.66], [0.01, 6.39, 23.92], [0.02, 0.46, 24.26], [-6.47, 1.71, 25.03], [-6.3, 4.55, 26.24], [-0.03, 5.67, 26.82], [1.98, 7.81, 27.75], [-6.58, 2.17, 27.73], [0.0, 3.03, 26.13], [-6.86, 5.65, 50.72], [-0.12, 6.85, 50.59], [0.47, 4.23, 50.11], [-8.08, 1.04, 50.02], [-2.66, 5.15, 50.0], [-1.46, 0.5, 49.58], [-3.74, 3.38, 49.5], [-5.49, 4.49, 49.38], [1.78, 6.84, 48.9], [-4.93, 1.47, 48.53], [-0.94, 5.48, 48.99], [-7.41, 2.46, 48.7], [-4.69, 7.04, 48.3], [-0.82, 3.01, 48.22], [-4.22, 0.68, 47.3], [-7.63, 0.64, 47.26], [-3.38, 3.83, 47.4], [-2.56, 0.62, 47.51], [-2.57, 7.26, 47.22], [-5.25, 6.11, 46.49], [-1.64, 2.79, 46.33], [-5.24, 3.93, 46.19], [0.87, 6.73, 45.91], [-4.55, 1.45, 45.89], [-1.06, 4.79, 45.65], [-7.9, 2.7, 45.45], [-7.2, 0.73, 45.12], [-2.55, 6.1, 44.95], [-0.54, 0.19, 44.76], [-3.95, 4.07, 44.56], [-6.99, 5.39, 44.46], [-0.76, 7.24, 44.47], [-3.3, 1.17, 43.75], [0.52, 3.9, 43.65], [-6.24, 3.13, 42.98], [-4.99, 0.29, 42.92], [-2.32, 5.29, 42.85], [-7.92, 1.14, 42.69], [-4.65, 4.56, 42.49], [1.78, 7.46, 42.31], [-2.11, 0.5, 41.98], [-3.75, 2.78, 41.79], [0.52, 5.45, 41.41], [-6.24, 1.47, 41.51], [-1.89, 6.57, 41.26], [-1.6, 2.87, 41.09], [-4.03, 7.11, 40.96], [1.2, 4.72, 40.09], [-2.23, 4.73, 40.07], [2.09, 7.91, 40.11], [-5.87, 4.78, 40.19], [0.74, 3.14, 40.06], [-2.08, 2.09, 39.22], [-4.94, 6.8, 39.12], [0.21, 7.99, 38.95], [-4.58, 2.68, 38.67], [0.72, 5.5, 38.72], [-6.51, 0.72, 38.39], [-2.4, 6.78, 38.22], [-1.76, 4.8, 37.88], [-7.99, 2.03, 37.71], [-3.81, 4.26, 37.53], [-0.68, 0.01, 37.32], [-3.72, 1.33, 37.22], [-6.2, 3.18, 37.23], [-6.56, 5.24, 36.51], [-2.74, 7.96, 36.42], [-0.8, 7.2, 35.74], [0.45, 4.36, 35.68], [-7.76, 1.22, 35.61], [-2.48, 5.21, 35.45], [-1.38, 0.5, 35.25], [-3.66, 3.4, 35.07], [-5.36, 4.6, 34.74], [1.69, 6.86, 34.51], [-4.93, 1.23, 34.25], [-0.77, 5.51, 34.28], [-7.37, 2.55, 34.03], [-4.9, 6.95, 33.87], [-0.78, 3.06, 33.64], [-4.28, 0.69, 32.85], [-7.69, 0.7, 32.84], [-3.36, 3.85, 32.92], [-2.64, 0.83, 32.9], [-2.45, 7.21, 32.65], [-5.15, 6.24, 31.94], [-1.86, 2.74, 31.81], [-5.2, 4.03, 31.63], [0.73, 6.99, 31.17], [-4.89, 1.57, 31.62], [-1.06, 4.85, 31.1], [-7.63, 2.84, 30.99], [-7.06, 0.84, 30.79], [-2.64, 6.19, 30.63], [-0.42, 0.41, 30.21], [-3.69, 4.12, 30.23], [-7.06, 5.56, 29.81], [-0.89, 7.3, 29.8], [0.29, 4.05, 29.32]], "relaxed_positions_A": [[-4.35, 2.37, 7.06], [-2.18, 3.65, 6.88], [-4.35, 5.8, 7.14], [-2.18, 7.98, 7.5], [-2.18, 1.09, 8.39], [-2.18, 3.97, 9.48], [-4.35, 5.31, 10.26], [-2.18, 7.5, 10.59], [-2.18, 1.63, 10.89], [-4.35, 2.96, 11.56], [-4.35, 5.7, 12.96], [-2.18, 7.05, 13.67], [-2.18, 1.14, 13.93], [-4.35, 3.35, 14.19], [-2.18, 4.71, 14.9], [-2.18, 7.45, 16.3], [-2.18, 0.67, 17.01], [-4.35, 2.89, 17.27], [-2.18, 5.1, 17.53], [-4.35, 6.45, 18.24], [-2.18, 1.07, 19.64], [-4.35, 2.42, 20.35], [-2.18, 4.63, 20.61], [-4.35, 6.85, 20.87], [-4.35, 0.07, 21.58], [-4.35, 2.81, 22.98], [-2.19, 4.17, 23.63], [-4.35, 6.42, 23.99], [-4.36, 0.44, 24.29], [-2.29, 1.78, 24.92], [-2.38, 4.59, 26.27], [-4.3, 6.01, 27.08], [-2.02, 8.15, 27.55], [-2.07, 2.22, 27.5], [-4.33, 3.47, 28.07], [-0.0, 2.37, 7.06], [-6.53, 3.65, 6.88], [-0.0, 5.8, 7.14], [-6.53, 7.98, 7.5], [-6.53, 1.09, 8.39], [-6.53, 3.97, 9.48], [-0.0, 5.31, 10.26], [-6.53, 7.5, 10.59], [-6.53, 1.63, 10.89], [0.0, 2.96, 11.56], [0.0, 5.7, 12.96], [-6.53, 7.05, 13.67], [-6.53, 1.14, 13.93], [0.0, 3.35, 14.19], [-6.53, 4.71, 14.9], [-6.53, 7.45, 16.3], [-6.53, 0.67, 17.01], [0.0, 2.89, 17.27], [-6.53, 5.1, 17.53], [0.0, 6.45, 18.24], [-6.53, 1.07, 19.64], [0.0, 2.42, 20.35], [-6.53, 4.63, 20.61], [0.0, 6.85, 20.87], [0.0, 0.07, 21.58], [0.0, 2.81, 22.98], [-6.5, 4.14, 23.68], [0.01, 6.41, 23.91], [0.01, 0.49, 24.3], [-6.44, 1.76, 24.98], [-6.27, 4.54, 26.26], [-0.01, 5.66, 26.82], [1.99, 7.82, 27.7], [-6.58, 2.22, 27.78], [0.01, 3.02, 26.06], [-6.88, 5.65, 50.69], [-0.14, 6.85, 50.55], [0.45, 4.23, 50.08], [-8.1, 1.04, 49.99], [-2.68, 5.15, 49.96], [-1.48, 0.5, 49.54], [-3.76, 3.38, 49.46], [-5.51, 4.5, 49.34], [1.76, 6.84, 48.86], [-4.95, 1.47, 48.49], [-0.96, 5.49, 48.95], [-7.43, 2.47, 48.66], [-4.71, 7.04, 48.26], [-0.84, 3.02, 48.18], [-4.24, 0.68, 47.27], [-7.65, 0.64, 47.22], [-3.4, 3.83, 47.36], [-2.58, 0.62, 47.47], [-2.59, 7.27, 47.18], [-5.27, 6.11, 46.45], [-1.66, 2.79, 46.3], [-5.26, 3.93, 46.15], [0.85, 6.73, 45.87], [-4.57, 1.45, 45.85], [-1.08, 4.79, 45.61], [-7.92, 2.7, 45.41], [-7.22, 0.73, 45.08], [-2.57, 6.1, 44.91], [-0.56, 0.2, 44.73], [-3.97, 4.08, 44.52], [-7.01, 5.39, 44.42], [-0.78, 7.24, 44.43], [-3.32, 1.17, 43.71], [0.5, 3.9, 43.61], [-6.26, 3.13, 42.94], [-5.01, 0.29, 42.88], [-2.34, 5.29, 42.81], [-7.94, 1.14, 42.65], [-4.67, 4.56, 42.45], [1.76, 7.46, 42.27], [-2.13, 0.5, 41.94], [-3.77, 2.78, 41.75], [0.5, 5.45, 41.37], [-6.26, 1.47, 41.47], [-1.91, 6.57, 41.23], [-1.62, 2.87, 41.05], [-4.05, 7.11, 40.92], [1.18, 4.72, 40.05], [-2.25, 4.73, 40.03], [2.07, 7.91, 40.07], [-5.89, 4.78, 40.15], [0.72, 3.14, 40.02], [-2.1, 2.09, 39.19], [-4.96, 6.81, 39.08], [0.19, 7.99, 38.91], [-4.6, 2.69, 38.63], [0.7, 5.5, 38.68], [-6.53, 0.72, 38.35], [-2.42, 6.78, 38.19], [-1.78, 4.8, 37.85], [-8.01, 2.04, 37.67], [-3.83, 4.26, 37.49], [-0.7, 0.01, 37.29], [-3.74, 1.33, 37.19], [-6.22, 3.18, 37.2], [-6.58, 5.24, 36.48], [-2.76, 7.97, 36.38], [-0.82, 7.2, 35.7], [0.43, 4.36, 35.64], [-7.78, 1.22, 35.57], [-2.5, 5.21, 35.41], [-1.4, 0.5, 35.21], [-3.68, 3.4, 35.04], [-5.39, 4.59, 34.72], [1.67, 6.85, 34.5], [-4.95, 1.21, 34.25], [-0.79, 5.5, 34.23], [-7.4, 2.55, 33.99], [-4.93, 6.94, 33.84], [-0.8, 3.06, 33.62], [-4.28, 0.68, 32.85], [-7.72, 0.69, 32.83], [-3.4, 3.85, 32.89], [-2.65, 0.81, 32.91], [-2.48, 7.2, 32.65], [-5.2, 6.24, 31.92], [-1.87, 2.74, 31.78], [-5.21, 4.03, 31.56], [0.77, 6.94, 31.15], [-4.89, 1.55, 31.61], [-1.06, 4.85, 31.14], [-7.7, 2.81, 30.99], [-7.08, 0.83, 30.78], [-2.61, 6.19, 30.62], [-0.41, 0.36, 30.17], [-3.65, 4.13, 30.22], [-7.02, 5.49, 29.83], [-0.85, 7.25, 29.78], [0.31, 4.01, 29.29]], "largest_force_eV_per_A": 0.019}, "notes_on_the_results": {"warnings": ["Bi₁₂SiO₂₀'s bare levels, and so the dipole, are those of its partly filled plane, and may be far from a real surface's. So may the line-up, where the crystals hardly bond.", "The joined cell has rearranged, moving an atom of Ag in Ag₂BaS₂ by 2.3 Å, and another search could end elsewhere.", "The comparison with measurements had no search of the whole zone, and took every spin–orbit shift from r²SCAN, so it doesn't test how the edges of Bi₁₂SiO₂₀ are found here."]}, "run_times": ["structure search with the learned potential PET-MAD and D3 (169 atoms): 728 s on 16 vCPUs (AMD EPYC).", "r²SCAN+rVV10 potentials and edges of a bulk crystal in our DFT code, 2 runs (5 to 33 atoms): 6 to 11 s each on 16 vCPUs (AMD EPYC).", "HSE06 band edges of a bulk crystal in our DFT code (5 atoms): 7 s on 16 vCPUs (AMD EPYC).", "HSE06 band edges of a bulk crystal in our DFT code (33 atoms): 18 s on 60 vCPUs (AMD EPYC).", "r²SCAN+rVV10 relaxation of a slab in our DFT code, 3 runs (70 to 169 atoms): 74 to 701 s each on 16 vCPUs (Intel Xeon).", "r²SCAN+rVV10 single point of a slab in our DFT code (169 atoms): 235 s on 60 vCPUs (AMD EPYC).", "r²SCAN+rVV10 single point of a slab in our DFT code, 2 runs (70 to 99 atoms): 87 to 116 s each on 16 vCPUs (Intel Xeon).", "HSE06 band edges of Ag₂BaS₂, at listed points and over the zone, in our DFT code (5 atoms): 13 s on 16 vCPUs (Intel Xeon).", "HSE06 band edges of Bi₁₂SiO₂₀, at listed points and over the zone, in our DFT code (33 atoms): 38 s on 16 vCPUs (AMD EPYC).", "HSE06 band edges of Bi₁₂SiO₂₀ over the zone, without and with spin–orbit coupling, each started from r²SCAN, in our DFT code (33 atoms): 369 s on 16 vCPUs (Intel Xeon)."]}